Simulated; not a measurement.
{"title": "Diffusion of Ni through HfB₂, as an interstitial", "series": ["Guests in HfB₂, between the sites", "Ni in conducting borides, oxides and phosphides, between the sites"], "method": "Plane-wave PAW DFT in our DFT code, in a neutral periodic cell of the ideal crystal, of fixed size, at 0 K, with no zero-point energy or spin–orbit coupling. The learned potential PET-OMat-S 1.0 proposed starting structures, and gives none of the values. r²SCAN relaxed them with quicker settings: a 2×2×2 k-mesh, a smearing of 0.2 eV, coarser grids, larger cores for a host's late metals, and plane waves that fade out around 390 eV. r²SCAN's energies are single points at those structures, on a 5×5×5 mesh (interpolated from a coarser one) with that cutoff at 510 eV and a search for lower electronic and magnetic states, and are extrapolated from a smearing of 0.1 eV to none. PBEsol, RPBE and optB86b-vdW gave single points on the coarse mesh, with spin only where r²SCAN has moments and with those structures stretched to each one's own lattice, and take r²SCAN's correction for the mesh. HSE06 did likewise at r²SCAN's lattice, for r²SCAN's lowest form and highest saddle alone, though a hybrid on so coarse a mesh is unreliable in a conductor.", "search": "The potential found 13 forms and tried 86 paths between them. r²SCAN then made 23 relaxations, screened the saddles that could matter by single points, and made 25 climbing-image elastic bands, from bent starts. No saddle's vibrations were calculated. The search lets the guest push out a host atom that stays near, but adds no other defect to the ideal crystal. This is diffusion through the perfect lattice, while in a real film grain boundaries are often much faster.", "definitions": "The migration barrier is the highest saddle of the lowest path found on which the guest can travel without end, over the defect's lowest form. The highest saddle over the guest's own element is the solution energy plus the barrier. The guest comes from face-centred cubic Ni, whose atoms' moments, in μB, are 0.7 in r²SCAN, 0.6 in PBEsol, 0.7 in RPBE and 0.6 in optB86b-vdW. A relaxation volume is by how much the defect would swell the crystal at a fixed shape (which the bulk modulus also assumes), and directions are on the conventional cell's three axes.", "known_errors": "Interstitials' barriers in compounds haven't been checked against measurements. In tests, a final mesh 1.6 times as dense moved 9 barriers by 0.01 eV on average (0.4% of their size, and 0.03 eV at most), and 21 vacancies' formation energies by 0.03 eV on average (1.4% of their size, and 0.13 eV at most). Cells of twice the size moved 14 barriers by 0.09 eV on average (3.0% of their size, and 0.39 eV at most), and 12 vacancies' formation energies by 0.07 eV on average (2.3% of their size, and 0.29 eV at most). VASP in our DFT code's place moved 7 barriers by 0.01 eV on average (0.3% of their size, and 0.02 eV at most), and 4 vacancies' formation energies by 0.01 eV on average (0.3% of their size, and 0.02 eV at most). The search can miss a lower path or form. Of 53 routes that a test searched again, twice as hard and with other potentials, 4 ended with a saddle or a resting form over 0.1 eV lower, and 2 with one that much higher, by up to 23% of the barrier. ", "host": {"name": "HfB₂", "structure": "AlB₂ type", "space_group": "P6/mmm (191)", "r²SCAN lattice constants, Å": [3.137, 3.137, 3.479], "r²SCAN bulk modulus, GPa": 258, "supercell": "192 sites, at least 12.55 Å from their images", "formation energy, eV per atom": {"r²SCAN": -1.07, "PBEsol": -1.08, "RPBE": -0.98, "optB86b-vdW": -1.04}, "r²SCAN mean Bader charges, e": {"Hf": 1.7, "B": -0.85}, "r²SCAN chemical potentials, in eV from the pure elements'": {"Hf-rich": {"Hf": 0.0, "B": -1.6}, "B-rich": {"Hf": -3.21, "B": 0.0}}}, "values": {"migration barrier, eV": {"r²SCAN": 1.95, "PBEsol": 1.74, "RPBE": 2.12, "optB86b-vdW": 1.89, "HSE06": 2.0}, "solution energy, eV": {"r²SCAN": 6.15, "PBEsol": 6.26, "RPBE": 5.9, "optB86b-vdW": 6.06}, "highest saddle over the guest's own element, eV": {"r²SCAN": 8.1, "PBEsol": 8.0, "RPBE": 8.01, "optB86b-vdW": 7.95}, "directions": "That barrier is for travel within the (0 0 1) plane or any equivalent.", "migration barrier in all three dimensions, eV": {"r²SCAN": 2.38, "PBEsol": 2.25, "RPBE": 2.38, "optB86b-vdW": 2.3}, "with the guest never resting on a host atom's site": {"lowest such form over the lowest of all, eV": {"r²SCAN": 1.84, "PBEsol": 1.65, "RPBE": 1.96, "optB86b-vdW": 1.77}, "migration barrier from that form, eV": {"r²SCAN": 0.12, "PBEsol": 0.09, "RPBE": 0.16, "optB86b-vdW": 0.12}}, "agreement": "r²SCAN, PBEsol, RPBE and optB86b-vdW put the migration barrier from 1.74 to 2.12 eV, a spread of 19% of r²SCAN's value."}, "rates": {"about": "Each is log₁₀ of a rate in s⁻¹, as ν exp(−E/kT) with that functional's energy. ν is 2.7 THz, the frequency in a sine-shaped well of the limiting hop's r²SCAN height, length and mass. That leaves out the entropy and the number of equivalent hops, which can add two or more decades, and an error of 0.1 eV is 0.75 decades at 400 °C.", "one interstitial's passages over the highest saddle": {"100 °C": {"r²SCAN": -14.0, "PBEsol": -11.0, "RPBE": -16.1, "optB86b-vdW": -13.1}, "400 °C": {"r²SCAN": -2.2, "PBEsol": -0.6, "RPBE": -3.4, "optB86b-vdW": -1.7}, "800 °C": {"r²SCAN": 3.3, "PBEsol": 4.3, "RPBE": 2.5, "optB86b-vdW": 3.6}}}, "the lowest form, in r²SCAN": {"form": "The guest is on a site of B, 0.11 Å from its centre. Empty or shared site: B (1.7 Å from the guest). An atom of B (1.9 Å from the guest) lies off the sites, 1.44 Å from an atom of B. An atom of B (1.9 Å from the guest) lies off the sites, 1.44 Å from an atom of B.", "guest's nearest atoms' distances, Å": {"B": [1.93, 1.94, 1.97, 1.97]}, "guest's moment, μB": 0.0, "relaxation volume, Å³": 20.9, "atoms around the guest (x y z from it, Å)": "B 0.72 -1.80 0.00; B -0.72 -1.80 0.00; B -1.67 1.04 0.00; B 1.67 1.04 0.00; Hf -1.67 -0.79 1.82; Hf -1.67 -0.79 -1.82; Hf 1.67 -0.79 -1.81; Hf 1.67 -0.79 1.81; Hf 0.00 1.92 1.75; Hf 0.00 1.92 -1.75; B -3.20 0.12 0.00; B 3.20 0.12 0.00; B -1.59 2.82 0.00; B 1.59 2.82 0.00; B 1.92 -2.72 0.00; B -1.92 -2.72 0.00; B 0.00 0.10 3.47; B 0.00 0.10 -3.47"}, "the highest saddle, in r²SCAN": {"on a hop in which": "the guest moves 0.74 Å", "guest's nearest atoms' distances, Å": {"B": [1.93, 1.93, 2.14, 2.14], "Hf": [2.04, 2.04]}, "guest's Bader charge, e": -0.58, "guest's Bader volume, Å³": 9.9, "guest's moment, μB": 0.0, "relaxation volume, Å³": 17.3, "atoms around the guest (x y z from it, Å)": "B 0.83 -0.48 1.68; B -0.83 0.48 1.68; Hf -1.01 -1.75 -0.27; Hf 1.01 1.75 -0.27; B 0.79 -0.45 -1.94; B -0.79 0.45 -1.94; Hf 2.33 -1.35 -0.19; Hf -2.33 1.35 -0.19; B 2.37 0.48 1.57; B 0.77 -2.30 1.57; B -2.38 -0.48 1.57; B -0.78 2.30 1.57; B 2.37 0.48 -1.96; B 0.77 -2.30 -1.96; B -2.37 -0.48 -1.96; B -0.77 2.30 -1.96"}, "path": {"about": "Energies here are r²SCAN's with the quicker settings, over form A, which is the lowest with the final ones. These hops can be repeated without end, and each round advances the guest by 1.57 Å along [0 1 0] on average.", "forms": {"A": {"energy, eV": 0.0, "form": "The guest is on a site of B, 0.11 Å from its centre. Empty or shared site: B (1.7 Å from the guest). An atom of B (1.9 Å from the guest) lies off the sites, 1.44 Å from an atom of B. An atom of B (1.9 Å from the guest) lies off the sites, 1.44 Å from an atom of B."}, "B": {"energy, eV": 1.94, "form": "The guest lies off the sites, 1.25 Å from the nearest."}, "C": {"energy, eV": 1.98, "form": "The guest lies off the sites, 1.61 Å from the nearest."}}, "hops": [{"from": "B", "to": "C", "in which": "the guest moves 0.67 Å", "top, eV": 2.0}, {"from": "C", "to": "C", "in which": "the guest moves 0.74 Å", "top, eV": 2.01}, {"from": "C", "to": "B", "in which": "the guest moves 0.67 Å", "top, eV": 2.0}]}, "run_times": ["r²SCAN relaxation of the perfect supercell, in our DFT code (192 atoms): 156 s on 16 vCPUs (AMD EPYC).", "r²SCAN single points at the full cutoff, on the fine mesh with a search for lower electronic states, and on the coarse mesh, in our DFT code (192 atoms): 984 s on 32 vCPUs (AMD EPYC).", "single points in PBEsol, RPBE, optB86b-vdW, in our DFT code (192 atoms): 510 s on 8 vCPUs (AMD EPYC).", "relaxations of a reference crystal or molecule in each functional, in our DFT code, 8 runs (1 to 36 atoms): 7 to 60 s each on 8 vCPUs (AMD EPYC, Intel Xeon).", "a search for forms and paths with the learned potential PET-OMat-S 1.0, which only proposes structures (193 atoms): 3,488 s on 8 vCPUs (AMD EPYC).", "a stretch of the search for the lowest path, which is many r²SCAN relaxations and elastic bands, in our DFT code, 8 runs (193 atoms): 2,723 to 5,604 s each on 16 vCPUs (Intel Xeon).", "a stretch of the search for the lowest path, which is many r²SCAN relaxations and elastic bands, in our DFT code (193 atoms): 511 s on one H100.", "r²SCAN single points at the full cutoff, on the fine mesh with a search for lower electronic states, and on the coarse mesh, in our DFT code, 5 runs (193 atoms): 54 to 67 s each on one H100.", "single points in PBEsol, RPBE, optB86b-vdW, in our DFT code (193 atoms): 65 s on one H100.", "single points in HSE06, in our DFT code (193 atoms): 123 s on one H100."]}